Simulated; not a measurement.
{"reaction": "Sn(N(CH3)2)4 + Zn(C2H5)2 → Sn(N(CH3)2)3(C2H5) + Zn(N(CH3)2)(C2H5)", "what": "Exchange of ligands in the gas: N(CH3)2 on Sn changes places with C2H5 on the Zn of Zn(C2H5)2.", "about": "One reaction of two uncharged molecules in the gas. The first is a precursor for atomic layer or chemical vapour deposition, a fragment of one or the product of its earlier exchanges, and the other a co-reactant, etchant, by-product or radical that it may meet. Such reactions run where doses overlap, and are only analogues of those on a surface. The reaction was listed by rule, so the same pair may react faster in another way, and its molecules may never have been made. Each is taken as a monomer, though some, such as BH3 and many of Al's, dimerise. Formulas show which atoms are joined, and no multiple bonds.", "method": {"program": "PySCF 2.15.1, in Gaussian basis sets with density fitting. Elements beyond Kr have scalar-relativistic core potentials, and lighter ones no relativity.", "search": "The learned potential OrbMol-v2 searched each molecule's shapes, conformers and spins. It sought the path from random guesses with the bonds half made, and by drawing the free molecules together, and followed each saddle down on both sides. Isomers of one complex are taken to interconvert freely.", "structures": "The lowest few forms of each molecule and the lowest path's saddles were relaxed in ωB97X-D3(BJ), in def2-TZVP with def2-SVP on C and H. So were that path's intermediates, and the reactants' complex and the deepest one where the potential binds them by over 34 kJ/mol, in one whole spin. That functional also gave the harmonic vibrations (by finite differences), the dipoles, the Mayer bond orders and the Hirshfeld charges, whose free atoms are spherical, spin-restricted Hartree–Fock ones.", "energies": "Single points on those structures in def2-TZVPD, with no counterpoise correction. ωB97M-V is the main method, and each molecule has the spin that is lowest in it. Open shells are unrestricted, and so is a singlet saddle, pair's complex or molecule with a partly filled d shell, where ωB97X-D3(BJ) finds that lower. Those states were tested for stability only in that functional, from which the others start. The d⁰ molecules of Cr, Ru and Os were tested too, unless a doubt says otherwise, but are taken as open shells only where all four functionals prefer that by 8 kJ/mol or more, since exact exchange favours it. Other singlet molecules are restricted and untested. r²SCAN has no exact exchange, and usually puts barriers too low. Spin–orbit coupling is left out, but for the levels of free O, OH and halogen atoms, which are from separate first-order PBE0 runs in our DFT code.", "thermal_terms": "Ideal gases at 1 bar, of rigid rotors with unscaled harmonic vibrations, each in one conformer. The entropy of modes under about 100 cm⁻¹ is damped by Grimme's formula. All the methods share these terms.", "rates": "Transition-state theory from the free reactants over each saddle, with Eckart's tunnelling. That is in series with their meeting, as hard spheres 5 Å across, and with the products' parting, by detailed balance with such a meeting (or for a single product, with its falling apart at kT/h). They're forward rates, in the limit of high pressure, with any complex in a steady state. An error of 10 kJ/mol changes one eightfold at 300 °C. The shared entropies' error can be tenfold too, and isn't in the spread."}, "known_errors": ["Against measurements on small molecules, ωB97M-V missed three of our five marks. Its reaction enthalpies are off by 7 kJ/mol on average (8%) in 27 cases with no transition metal, which passed, and by 20 (24%) in 14 with one, which missed. Its 16 rates of abstraction are off threefold on average, which passed. Its 12 other rates are off twentyfold, and their changes between like cases by 106%, which missed. The worst are its only two of transition metals: Ti(NMe2)4 with NH3 is ten million times too slow, for no known reason, and Fe(CO)4 with H2, which changes spin, 20,000 times too fast. Its 20 activation energies are off by 7 kJ/mol (42%), which missed. In that order CCSD(T), which lacks that Ti case, is off by 6%, 16%, elevenfold, eightfold and 21%. Four more cases have no calculated rate. Nearly all the rates are of silanes and germanes, and none is of Mo, W, Ru, Rh or Ir, nor of an exchange between centres, a silylation, an addition to an oxo or a transfer of O.", "In 47 random cases with a rate, most of them small, a separate search from other random starts gave one over ten times higher in 1 (2%), by 300,000 times, and over ten times lower in 2.", "DFT refines only the potential's lowest saddle for a stage, unless that fails. "], "molecules": {"Sn(N(CH3)2)4": {"spin": "singlet", "reacting_bonds": ["Sn–N 2.01 Å, order 0.87"], "charges_e": ["Sn +0.66"], "dipole_D": 0.01, "symmetry_number": 4}, "Zn(C2H5)2": {"spin": "singlet", "reacting_bonds": ["Zn–C 1.96 Å, order 0.97"], "charges_e": ["Zn +0.48"], "dipole_D": 0.13, "symmetry_number": 2}, "Sn(N(CH3)2)3(C2H5)": {"spin": "singlet", "reacting_bonds": ["Sn–C 2.13 Å, order 1.03"], "charges_e": ["Sn +0.62"], "dipole_D": 1.15, "symmetry_number": 1}, "Zn(N(CH3)2)(C2H5)": {"spin": "singlet", "reacting_bonds": ["Zn–N 1.82 Å, order 0.98"], "charges_e": ["Zn +0.50"], "dipole_D": 0.35, "symmetry_number": 1}}, "reaction_enthalpy_at_298_K_kJ_mol": {"ωB97M-V": -20.3, "PW6B95-D3(BJ)": -20.9, "PBE0-D3(BJ)": -23.1, "r²SCAN-D4": -24.0, "range": "3.7 kJ/mol, 17% of their mean size", "signs": "agree"}, "of_which_zero_point_kJ_mol": 0.4, "reaction_entropy_at_298_K_J_mol_K": 28.4, "ωB97M-V_reaction_free_energy_at_1_bar_kJ_mol": {"100 °C": -30.8, "200 °C": -33.4, "300 °C": -36.0, "400 °C": -38.6}, "paths": [{"whole_spin": "singlet", "tries": 224, "path": "The lowest found. A lower one may exist.", "stages": [{"saddle_between": "the reactants' complex and the products' complex, by descents on the potential, whose saddle is like this one", "imaginary_mode_cm-1": "98i", "enthalpy_over_the_free_reactants_at_298_K_kJ_mol": {"ωB97M-V": -15.8, "PW6B95-D3(BJ)": -20.8, "PBE0-D3(BJ)": -14.4, "r²SCAN-D4": -21.7, "range": "7.3 kJ/mol, 40% of their mean size", "signs": "agree"}, "of_which_zero_point_kJ_mol": 9.2, "entropy_at_298_K_J_mol_K": -221.7, "parting": ["Sn–N 2.12 Å, order 0.59", "Zn–C 2.18 Å, order 0.53"], "forming": ["Sn–C 2.66 Å, order 0.48", "Zn–N 2.18 Å, order 0.33"], "other_bonds_between_the_two": ["N–Zn 2.22 Å, order 0.31"], "charge_on_the_first_reactants_atoms_e": 0.08, "structure_Å": "Sn 0.00 0.00 0.00; C 1.58 0.34 2.57; H 2.36 -0.13 1.96; H 2.08 1.08 3.23; H 1.12 -0.43 3.21; N 0.59 1.00 1.72; C -0.42 1.65 2.54; H 0.01 2.52 3.06; H -1.27 1.99 1.93; H -0.83 0.97 3.31; C 1.60 -2.63 0.01; H 1.45 -3.63 0.47; H 2.15 -2.78 -0.94; H 2.24 -2.06 0.68; N 0.32 -1.98 -0.16; C -0.62 -2.78 -0.93; H -0.24 -3.01 -1.95; H -1.58 -2.25 -1.03; H -0.82 -3.74 -0.42; C 0.22 1.69 -2.57; H 0.97 0.91 -2.77; H -0.68 1.45 -3.16; H 0.62 2.65 -2.95; N -0.08 1.78 -1.14; C -1.14 2.75 -0.92; H -1.45 2.76 0.13; H -0.78 3.76 -1.18; H -2.04 2.55 -1.52; C -2.97 0.00 -0.78; H -3.86 0.60 -0.49; H -2.52 0.47 -1.66; H -3.36 -1.00 -1.09; N -2.02 -0.09 0.30; C -2.48 -0.92 1.40; H -3.39 -0.49 1.86; H -2.73 -1.95 1.08; H -1.72 -0.99 2.18; Zn 1.64 2.14 0.14; C 2.52 0.36 -0.77; H 2.73 1.11 -1.57; H 2.23 -0.52 -1.36; C 3.86 0.09 -0.07; H 4.66 -0.17 -0.78; H 4.21 0.97 0.50; H 3.81 -0.74 0.65; C 2.59 3.83 0.56; H 1.93 4.69 0.36; H 3.44 3.96 -0.13; C 3.09 3.89 2.01; H 3.79 3.06 2.23; H 2.26 3.80 2.73; H 3.62 4.83 2.25"}], "lowest_complexes_found": [{"what": "the products' complex", "enthalpy_over_the_free_reactants_at_298_K_kJ_mol": {"ωB97M-V": -108.6, "PW6B95-D3(BJ)": -106.0, "PBE0-D3(BJ)": -105.2, "r²SCAN-D4": -111.6, "range": "6.4 kJ/mol, 6% of their mean size", "signs": "agree"}, "entropy_at_298_K_J_mol_K": -208.2, "parting": ["Sn–N 2.38 Å, order 0.39", "Zn–C 4.64 Å, order 0.00"], "forming": ["Sn–C 2.15 Å, order 1.03", "Zn–N 1.98 Å, order 0.52"], "other_bonds_between_the_two": ["N–Zn 2.07 Å, order 0.41"], "charge_on_the_first_reactants_atoms_e": -0.11}, {"what": "the reactants' complex", "enthalpy_over_the_free_reactants_at_298_K_kJ_mol": {"ωB97M-V": -54.9, "PW6B95-D3(BJ)": -48.7, "PBE0-D3(BJ)": -49.0, "r²SCAN-D4": -51.7, "range": "6.2 kJ/mol, 12% of their mean size", "signs": "agree"}, "entropy_at_298_K_J_mol_K": -189.7, "parting": ["Sn–N 2.03 Å, order 0.77", "Zn–C 2.01 Å, order 0.95"], "forming": ["Sn–C 4.01 Å, order 0.00", "Zn–N 2.35 Å, order 0.16"], "other_bonds_between_the_two": ["N–Zn 2.39 Å, order 0.14"], "charge_on_the_first_reactants_atoms_e": 0.26}]}], "rates": {"°C": [100, 200, 300, 400], "log10_rate_constant_cm3_per_molecule_and_s": {"ωB97M-V": [-15.7, -15.8, -15.9, -15.9], "PW6B95-D3(BJ)": [-15.0, -15.3, -15.4, -15.5], "PBE0-D3(BJ)": [-15.9, -16.0, -16.0, -16.0], "r²SCAN-D4": [-14.8, -15.2, -15.3, -15.4], "range": [1.1, 0.8, 0.7, 0.6]}, "ωB97M-V_log10_chance_per_collision": [-6.0, -6.3, -6.3, -6.4], "ωB97M-V_limited_at_300_°C_by": "a saddle", "ωB97M-V_tunnelling_factor_at_the_highest_saddle": [1.0, 1.0, 1.0, 1.0]}, "doubts": ["Some of these results are doubtful; see the notes after them."], "notes_on_the_results": {"doubts": ["Its highest saddle lies below the free reactants in electronic energy, where transition-state theory overstates the rate. No barrier was sought on the way into the complex before it."]}, "run_times": ["search over shapes, conformers and spins, with the learned potential OrbMol-v2, 2 runs (35 to 37 atoms): 138 to 261 s each on 16 vCPUs (AMD EPYC).", "ωB97X-D3(BJ) relaxations and vibrations, and single points in four functionals, in PySCF, 2 runs (35 to 37 atoms): 3,740 to 5,681 s each on 16 vCPUs (AMD EPYC).", "search over shapes, conformers and spins, with the learned potential OrbMol-v2, 2 runs (15 to 17 atoms): 30 to 48 s each on 4 vCPUs (AMD EPYC).", "ωB97X-D3(BJ) relaxations and vibrations, and single points in four functionals, in PySCF, 2 runs (15 to 17 atoms): 303 to 546 s each on 8 vCPUs (AMD EPYC).", "search for a reaction's path, with the learned potential OrbMol-v2 (52 atoms): 5,738 s on 16 vCPUs (AMD EPYC).", "ωB97X-D3(BJ) saddle search and vibrations, and single points in four functionals, in PySCF (52 atoms): 23,929 s on 32 vCPUs (AMD EPYC).", "ωB97X-D3(BJ) relaxation of a complex, its vibrations, and single points in four functionals, in PySCF, 2 runs (52 atoms): 15,039 to 31,935 s each on 32 vCPUs (AMD EPYC, Intel Xeon).", "search for a reaction's path, with the learned potential OrbMol-v2 (52 atoms): 3,085 s on 32 vCPUs (AMD EPYC)."]}